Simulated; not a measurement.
{"film": "amorphous In–Ga–Zn oxide (In:Ga:Zn = 2:3:1)", "defect": "an added N₂ molecule", "method": "Plane-wave PAW DFT in our DFT code, at the one k-point (¼, ¼, ¼) and at the film's own fixed lattice. r²SCAN found the structures, with the middle of a smooth cutoff at 330 eV in the searches and then at 540 eV. HSE06, DD-PBE0 and HISS are single points at those structures, at 510 eV. DD-PBE0 has 1/ε∞ = 0.282 of exact exchange, by the film's calculated ε∞, and HISS is a double range-separated hybrid. An even number of electrons was relaxed without spin, and then tested for a lower magnetic state in r²SCAN, but not in the hybrids. \"HSE06, relaxed\" is no single point, but has each structure converged again in HSE06. At each charge DFT relaxed starting structures about the site. Where a first round of those gave a form of the wanted sort, with an even number of electrons, a learned potential proposed more. The lowest form of that sort was taken, which needn't be the lowest in the cell. Where hops were searched, it then settled, step by step, into any lower minimum that it reaches with its charge kept, either over less than 0.2 eV or, if that minimum is no hop away, by a way no higher than its lowest hop. The film wasn't annealed about it. Only whole, neutral N₂ was searched. The first starts lay within about 3.5 Å of the chosen O, and were followed wherever they relaxed to. No dispersion correction was added, which would lower a molecule's energy in the film. Its turning and rattling are treated as harmonic vibrations, which is crude in a wide void. A formation energy counts from the free molecule at rest. A site that has no such form, as one that traps nothing, has no value. Two sites that lead to one form count once. Each quantity is over the sites that have it in all the methods shown, if there are at least four, and a method that lacks over a fifth of its sites isn't shown. Any groups are by the metals about the defect's anion, or for a level or a filling about the O that was taken out.", "film's_making": "The film is modelled by 8 cubic, periodic and stoichiometric cells of 174 atoms, with no surface and no hydrogen of their own. A learned potential cooled each from a melt, at 10 K/ps from 1,900 to 700 K, at no pressure. r²SCAN relaxed the cells to zero pressure, though a cube keeps a shear stress of about 1 GPa, and aged them: it put a vacancy (neutral, and +2) or a proton at each O, or a hydride beside each metal atom, relaxed, undid that and relaxed again, and kept any form that was over 0.04 eV lower with no O–O or metal–metal bond. A wider search can still find lower ones. A sputtered or ALD film isn't made so, and its structure may differ.", "known_errors": {"levels": "At 30 sites of ten such defects in three compositions, r²SCAN's search was repeated with up to twice the starts and other random shakes. Of their 55 forms, 51 kept their energy within 0.05 eV. The other four differed by 0.3 to 0.5 eV (20 to 35% of r²SCAN's mean gap), two each way, so a search can miss a lower form. In cells four times as large, relaxed again in r²SCAN at the lower cutoff and with no new search, 55 formation energies moved by 0.13 eV, and 39 levels by 0.12 (root mean squares; both about 9% of that gap). Those of charged added O, of two holes and of two trapped electrons moved by up to 0.5. At the same structures, 16 r²SCAN levels differed in VASP by 0.04 eV, and 47 formation energies by 0.08 (root mean squares; 3 and 6% of that gap)."}, "lab_check": {"levels": "No energy or level of this defect in an amorphous film was compared with a measurement, so those and their trends with composition are unchecked."}, "density_g/cm³": 5.81, "sites": "8 in 8 cells, each an O that was chosen beside its cell's widest void", "of_which_had_their_hops_searched,_and_so_could_settle_lower": 8, "mean_gap_eV": {"r²SCAN": 1.55, "HSE06": 2.67, "DD-PBE0": 3.68, "HISS": 3.62, "HSE06, relaxed": 2.73}, "the formation energy at charge 0, in eV": {"sites": 7, "mean": {"r²SCAN": 0.91, "HSE06": 1.31, "DD-PBE0": 1.28, "HISS": 1.24, "HSE06, relaxed": 1.31}, "standard_deviation": {"r²SCAN": 0.43, "HSE06": 0.5, "DD-PBE0": 0.49, "HISS": 0.5, "HSE06, relaxed": 0.5}, "least": {"r²SCAN": -0.02, "HSE06": 0.21, "DD-PBE0": 0.2, "HISS": 0.17, "HSE06, relaxed": 0.21}, "most": {"r²SCAN": 1.27, "HSE06": 1.69, "DD-PBE0": 1.68, "HISS": 1.68, "HSE06, relaxed": 1.69}}}